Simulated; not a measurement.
{"material": "amorphous Ge₁₈Si₁₇Se₆₅", "family": "chalcogenide glasses", "design": {"Ge": 18, "As": 0, "Sb": 0, "Si": 17, "Ga": 0, "chalcogens": {"Se": 100}}, "nominal_atomic_percent": {"Ge": 18, "Si": 17, "Se": 65.0}, "method": "One small cell of this glass, which a learned potential quenched from the melt. r²SCAN-D3 in the DFT code relaxed the atoms without spin, in a cell whose volume the potential had set, and HSE06 was run on the result. A gap lies between a cell's highest filled and lowest empty levels at Γ. The gap without tail states leaves about four orbitals per hundred atoms out of each band. The formation energy is from the elements' crystals, with no correction. The quench is many orders of magnitude faster than any real melt's, and the glass has no hydrogen or pores, so a deposited film may be denser or lighter. This composition may crystallise or unmix when it is really melted. In tests r²SCAN-D3 lowered the potential's resting cells by 20 to 75 meV/atom, so the potential's structures are approximate.", "check_against_measurements": "None of these values has been checked against measurements.", "atoms_in_the_cell": {"Ge": 14, "Se": 52, "Si": 14}, "shows_crystalline_order": false, "formation_energy_ev_per_atom": -0.295, "r2scan_gap_ev": 1.153, "r2scan_gap_without_tail_states_ev": 1.952, "hse06_gap_ev": 1.542, "hse06_gap_without_tail_states_ev": 2.524, "relaxation": {"converged": true, "steps": 10, "energy_change_ev": -1.07, "largest_force_left_ev_per_angstrom": 0.041}, "structure_from_the_learned_potential": {"cubic_cell_side_angstrom": 13.737, "positions_angstrom": {"Ge": [[4.224, 9.503, 10.56], [11.257, 13.587, 5.574], [3.021, 8.631, 13.329], [11.002, 6.375, 13.484], [9.571, 5.64, 4.726], [2.467, 2.121, 2.558], [11.911, 8.982, 7.452], [2.993, 6.996, 8.319], [9.37, 11.351, 6.539], [0.894, 3.508, 8.485], [9.836, 10.371, 1.608], [5.321, 2.998, 1.951], [12.412, 3.352, 1.093], [13.418, 9.919, 10.696]], "Se": [[9.842, 10.34, 12.991], [11.226, 4.933, 11.615], [6.453, 5.11, 1.939], [8.71, 2.5, 10.489], [10.199, 4.242, 6.924], [8.371, 9.033, 2.862], [2.413, 4.188, 10.212], [5.446, 11.323, 2.319], [11.171, 11.29, 4.963], [6.533, 4.129, 8.231], [2.197, 13.523, 2.867], [2.982, 6.5, 0.586], [5.156, 8.133, 8.894], [1.991, 8.724, 6.832], [9.815, 13.56, 7.42], [4.979, 1.448, 10.624], [0.416, 3.818, 13.099], [1.992, 9.802, 1.365], [9.025, 12.485, 2.249], [3.752, 5.631, 6.381], [11.528, 1.234, 12.477], [2.225, 1.603, 7.918], [1.317, 0.685, 11.416], [5.208, 9.216, 12.7], [8.644, 6.43, 9.634], [12.652, 7.962, 12.464], [6.929, 12.603, 12.566], [10.78, 1.434, 3.861], [0.224, 4.747, 6.55], [8.989, 3.197, 0.408], [3.446, 2.851, 0.511], [7.175, 11.382, 5.521], [1.982, 8.65, 11.159], [6.113, 4.808, 11.999], [13.462, 11.443, 12.602], [0.36, 3.212, 3.16], [4.365, 8.193, 3.809], [12.191, 6.981, 8.929], [12.607, 2.828, 9.493], [13.498, 0.518, 5.869], [7.75, 6.831, 5.891], [1.106, 6.844, 3.777], [9.565, 9.566, 8.072], [11.907, 5.711, 1.78], [8.704, 7.015, 13.54], [12.087, 9.825, 2.006], [11.454, 7.314, 5.379], [6.678, 1.021, 1.843], [13.679, 13.434, 2.165], [4.25, 11.784, 9.817], [3.633, 13.004, 13.481], [4.12, 2.964, 4.016]], "Si": [[10.12, 3.045, 12.183], [7.569, 4.489, 10.255], [2.791, 1.899, 10.114], [7.525, 11.115, 3.267], [2.607, 7.851, 2.397], [8.287, 5.473, 7.59], [7.639, 4.997, 13.72], [11.972, 5.823, 7.022], [5.705, 12.987, 0.737], [4.907, 13.086, 11.592], [13.034, 1.229, 3.75], [13.397, 2.272, 11.601], [12.031, 9.912, 13.465], [2.802, 7.338, 5.241]]}}, "structure_relaxed_by_dft": {"cubic_cell_side_angstrom": 13.737, "positions_angstrom": {"Ge": [[4.339, 9.599, 10.506], [11.168, 13.541, 5.532], [3.181, 8.697, 13.324], [11.066, 6.087, 13.439], [9.478, 5.998, 4.779], [2.569, 2.327, 2.865], [11.768, 9.209, 7.496], [2.832, 7.518, 8.281], [9.156, 11.376, 6.489], [0.815, 3.558, 8.394], [9.824, 10.375, 1.559], [5.33, 3.019, 2.094], [12.529, 3.077, 1.111], [13.614, 9.306, 10.698]], "Se": [[9.936, 10.202, 12.937], [11.278, 4.799, 11.485], [6.723, 4.953, 2.041], [8.809, 2.437, 10.313], [10.019, 4.436, 6.879], [8.329, 9.047, 2.82], [2.281, 4.19, 10.195], [5.391, 11.3, 2.201], [10.993, 11.233, 4.983], [6.467, 3.977, 8.275], [2.401, 13.729, 3.278], [3.402, 6.567, 0.552], [5.143, 8.449, 8.698], [1.832, 9.022, 6.562], [9.59, 13.636, 7.255], [4.856, 1.472, 10.536], [0.458, 3.53, 13.056], [2.043, 9.748, 1.371], [8.924, 12.48, 2.123], [3.587, 5.865, 6.601], [11.539, 0.998, 12.26], [2.328, 1.864, 7.636], [1.31, 0.492, 11.026], [5.329, 9.457, 12.64], [8.484, 6.347, 9.805], [12.836, 7.762, 12.779], [6.814, 12.87, 12.53], [10.916, 1.312, 3.657], [0.062, 4.924, 6.606], [9.206, 3.029, 0.329], [3.375, 3.023, 0.75], [6.992, 11.469, 5.429], [2.244, 8.3, 11.114], [6.195, 4.553, 12.159], [13.586, 11.143, 12.373], [0.383, 3.196, 3.374], [4.447, 8.185, 3.86], [11.894, 7.15, 9.042], [12.611, 2.671, 9.398], [13.43, 0.376, 5.982], [7.508, 6.863, 6.029], [1.244, 6.775, 3.646], [9.379, 9.71, 8.096], [11.987, 5.462, 1.726], [8.813, 6.87, 13.56], [12.111, 9.981, 2.005], [11.569, 7.453, 5.453], [6.631, 1.043, 1.974], [0.296, 13.433, 2.278], [3.977, 11.887, 9.933], [3.527, 13.217, 13.603], [4.285, 3.136, 4.251]], "Si": [[10.206, 2.873, 12.036], [7.513, 4.336, 10.278], [2.725, 1.942, 9.902], [7.43, 11.132, 3.23], [2.785, 7.8, 2.364], [8.065, 5.539, 7.724], [7.802, 4.812, 0.036], [11.829, 5.974, 7.169], [5.626, 13.081, 0.764], [4.722, 13.185, 11.66], [13.163, 1.118, 3.847], [13.441, 2.056, 11.485], [12.129, 9.84, 13.472], [2.76, 7.459, 5.25]]}}, "run_times": ["a learned potential's quench at 0.5 K/ps in LAMMPS, 4 melts to a run, 4 runs (400 atoms): 5,835 to 7,990 s each on 4 vCPUs (AMD EPYC).", "a learned potential's quench of 6 small cells in LAMMPS (80 atoms): 318 s on 4 vCPUs (AMD EPYC).", "r²SCAN-D3 relaxation, 6 runs (78 to 82 atoms): 130 to 655 s each on 16 vCPUs (AMD EPYC, Intel Xeon).", "r²SCAN-D3 single point, 6 runs (78 to 82 atoms): 11 to 18 s each on 16 vCPUs (AMD EPYC, Intel Xeon).", "HSE06 single point, 6 runs (78 to 82 atoms): 26 to 86 s each on 16 vCPUs (AMD EPYC, Intel Xeon)."]}